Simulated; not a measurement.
{"series": "The 180° wall on (010), with the tetragonal pattern reversed and the polar layers in register, which is locally Pbca, moving so that the threefold oxygens pass through the cations' plane, into the next tetrahedron along c, in HfO₂, with a vacancy of O, neutral, at (0.25, 0.75, 0.25) of the non-polar parent's cell", "what_changes": "the biaxial strain", "about": "These values are gathered from the members' own records, and the series may have further members that aren't given here. A pair of members is compared in the methods that have both. The methods disagree on it if two put it in opposite orders, each by more than any stated margin, and it's otherwise too close to tell if one is within that margin. Signs are counted likewise. A percentage is null where the mean size is within the margin. Agreement between methods doesn't show that they're right.", "quantities": [{"quantity": "the defect's binding energy to the wall, in eV", "methods_and_checks": ["Plane-wave PAW DFT at 0 K in the DFT code. The structures are r²SCAN+rVV10's, and the other methods are single points on those, scaled to their own lattices. No measured binding energy was found. In cells of 1.5 to 2.25 times the area, those of 54 cases in wurtzites changed on average by 7% of their mean size (one more took another form), three in PbTiO₃ by 27% and nine in HfO₂ by 23%."], "members": [{"member": "−2%", "r²SCAN": 0.018, "PBEsol": 0.018, "LDA": 0.019, "HSE06": 0.018}, {"member": "0%", "r²SCAN+rVV10": 0.013, "r²SCAN": 0.013, "PBEsol": 0.014, "LDA": 0.016}, {"member": "+1%", "r²SCAN": 0.01, "PBEsol": 0.013, "LDA": 0.015, "HSE06": 0.008}]}, {"quantity": "the barrier of the step through the defect, as the mean of its two directions, less the clean wall's, in eV", "methods_and_checks": ["Plane-wave PAW DFT at 0 K in the DFT code. The structures are r²SCAN+rVV10's, and the other methods are single points on those, scaled to their own lattices. These barriers are for a periodic cell, and none has been checked against a measurement. In AlN eight defects' effects on one changed by 100% of their mean size, on average, in a cell of twice the area."], "members": [{"member": "−2%", "note": "Switching carries the defect along, and a wall that leaves it behind wasn't calculated.", "r²SCAN+rVV10": -0.083, "r²SCAN": -0.079, "PBEsol": -0.079, "LDA": -0.098, "HSE06": -0.081}, {"member": "0%", "note": "Switching carries the defect along, and a wall that leaves it behind wasn't calculated.", "r²SCAN+rVV10": -0.069, "r²SCAN": -0.064, "PBEsol": -0.065, "LDA": -0.08, "HSE06": -0.065}, {"member": "+1%", "note": "Switching carries the defect along, and a wall that leaves it behind wasn't calculated.", "r²SCAN+rVV10": -0.062, "r²SCAN": -0.059, "PBEsol": -0.059, "LDA": -0.073, "HSE06": -0.059}], "agreement": {"margin": 0.02, "all methods": {"on_each_member's_sign": {"agree": 3, "disagree": 0}, "on_each_pair's_order": {"agree": 0, "disagree": 0, "too_close_to_tell": 3}}, "r²SCAN against r²SCAN+rVV10": {"on_each_member's_sign": {"agree": 3, "disagree": 0}, "on_each_pair's_order": {"agree": 0, "disagree": 0, "too_close_to_tell": 3}, "mean_difference": 0.004, "mean_absolute_difference_as_percent_of_the_mean_size": 5.6, "mean_absolute_difference_in_changes_between_members_as_percent_of_their_mean_size": null}, "PBEsol against r²SCAN+rVV10": {"on_each_member's_sign": {"agree": 3, "disagree": 0}, "on_each_pair's_order": {"agree": 0, "disagree": 0, "too_close_to_tell": 3}, "mean_difference": 0.00367, "mean_absolute_difference_as_percent_of_the_mean_size": 5.1, "mean_absolute_difference_in_changes_between_members_as_percent_of_their_mean_size": null}, "LDA against r²SCAN+rVV10": {"on_each_member's_sign": {"agree": 3, "disagree": 0}, "on_each_pair's_order": {"agree": 1, "disagree": 0, "too_close_to_tell": 2}, "mean_difference": -0.0123, "mean_absolute_difference_as_percent_of_the_mean_size": 17.3, "mean_absolute_difference_in_changes_between_members_as_percent_of_their_mean_size": null}, "HSE06 against r²SCAN+rVV10": {"on_each_member's_sign": {"agree": 3, "disagree": 0}, "on_each_pair's_order": {"agree": 1, "disagree": 0, "too_close_to_tell": 2}, "mean_difference": 0.003, "mean_absolute_difference_as_percent_of_the_mean_size": 4.2, "mean_absolute_difference_in_changes_between_members_as_percent_of_their_mean_size": null}}}, {"quantity": "the highest climb to pass the defect, in the harder direction, less the clean wall's barrier, in eV", "methods_and_checks": ["Plane-wave PAW DFT at 0 K in the DFT code. The structures are r²SCAN+rVV10's, and the other methods are single points on those, scaled to their own lattices. These barriers are for a periodic cell, and none has been checked against a measurement. In AlN eight defects' effects on one changed by 100% of their mean size, on average, in a cell of twice the area."], "members": [{"member": "−2%", "note": "Switching carries the defect along, and a wall that leaves it behind wasn't calculated.", "r²SCAN+rVV10": 0.087, "r²SCAN": 0.085, "PBEsol": 0.083, "LDA": 0.086, "HSE06": 0.08}, {"member": "0%", "note": "Switching carries the defect along, and a wall that leaves it behind wasn't calculated.", "r²SCAN+rVV10": 0.063, "r²SCAN": 0.06, "PBEsol": 0.056, "LDA": 0.06, "HSE06": 0.053}, {"member": "+1%", "note": "Switching carries the defect along, and a wall that leaves it behind wasn't calculated.", "r²SCAN+rVV10": 0.05, "r²SCAN": 0.045, "PBEsol": 0.042, "LDA": 0.046, "HSE06": 0.039}], "agreement": {"margin": 0.02, "all methods": {"on_each_member's_sign": {"agree": 3, "disagree": 0}, "on_each_pair's_order": {"agree": 2, "disagree": 0, "too_close_to_tell": 1}}, "r²SCAN against r²SCAN+rVV10": {"on_each_member's_sign": {"agree": 3, "disagree": 0}, "on_each_pair's_order": {"agree": 2, "disagree": 0, "too_close_to_tell": 1}, "mean_difference": -0.00333, "mean_absolute_difference_as_percent_of_the_mean_size": 5.0, "mean_absolute_difference_in_changes_between_members_as_percent_of_their_mean_size": 8.1}, "PBEsol against r²SCAN+rVV10": {"on_each_member's_sign": {"agree": 3, "disagree": 0}, "on_each_pair's_order": {"agree": 2, "disagree": 0, "too_close_to_tell": 1}, "mean_difference": -0.00633, "mean_absolute_difference_as_percent_of_the_mean_size": 9.5, "mean_absolute_difference_in_changes_between_members_as_percent_of_their_mean_size": 10.8}, "LDA against r²SCAN+rVV10": {"on_each_member's_sign": {"agree": 3, "disagree": 0}, "on_each_pair's_order": {"agree": 2, "disagree": 0, "too_close_to_tell": 1}, "mean_difference": -0.00267, "mean_absolute_difference_as_percent_of_the_mean_size": 4.0, "mean_absolute_difference_in_changes_between_members_as_percent_of_their_mean_size": 8.1}, "HSE06 against r²SCAN+rVV10": {"on_each_member's_sign": {"agree": 3, "disagree": 0}, "on_each_pair's_order": {"agree": 2, "disagree": 0, "too_close_to_tell": 1}, "mean_difference": -0.00933, "mean_absolute_difference_as_percent_of_the_mean_size": 14.0, "mean_absolute_difference_in_changes_between_members_as_percent_of_their_mean_size": 10.8}}}]}